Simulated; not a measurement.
{"formula": "Ca2RhC2", "space_group": "P-3m1", "property": "plasma frequency and Fermi velocity", "method": {"name": "r²SCAN", "program": "The DFT code and BoltzTraP2 26.3.1", "known_error": "In our tests on 28 metals, its plasma frequencies missed the measured ones by 13% in the median and were mostly too high, most of all in the magnets Fe and FeSn, at 1.7 and 2.6 times the measured."}, "notes": ["BoltzTraP2 interpolated the bands from 573 irreducible k-points. The sums over the Fermi surface are at 300 K, without spin–orbit coupling. The plasma frequency is Drude's, unscreened. All electrons are taken to have one mean free path λ, which isn't calculated. Correlations that make electrons heavier are left out."], "values": {"plasma_frequency_eV": 3.31, "rms_fermi_velocity_1e5_m_per_s": 4.51, "resistivity_times_mean_free_path_1e-16_ohm_m2": 22.5, "lowest_plasma_frequency_eV": 2.22, "highest_plasma_frequency_eV": 4.78, "resistivity_times_mean_free_path_along_best_axis_1e-16_ohm_m2": 12.0, "resistivity_times_mean_free_path_along_worst_axis_1e-16_ohm_m2": 40.3}, "structure": {"cell": {"a": 4.453, "c": 5.314}, "sites": [["Ca", "2d", "1/3", "2/3", 0.2497], ["Rh", "1a", 0, 0, 0], ["C", "2c", 0, 0, 0.3773]], "relaxed_in": "r²SCAN", "starting_structure": "a guess, made by putting other elements into another crystal's structure, and relaxing or resizing it with learned potentials"}, "ground_state": {"method": "r²SCAN", "program": "dft", "energy_above_hull_meV_per_atom": 0, "magnetic_order": "none"}, "notes_on_the_results": {"notes": ["The plasma frequency is 2.22 eV in the ab plane and 4.78 along c, with a root mean square of 3.31. On their own k-mesh, these sums have 0.38 states per eV and atom at the Fermi level.", "The resistivity times λ is 40.3 × 10⁻¹⁶ Ω m² in the ab plane and 12.0 along c, with a harmonic mean of 22.5.", "The remaining notes are on the crystal's structure and ground state.", "The crystal's relaxation began in space group C2/m with 5 atoms in the primitive cell, and ended within 0.03 Å of the higher symmetry of space group P-3m1."]}, "run_times": {"this_property": ["r²SCAN single point with band energies, 2 runs (5 atoms, 486 k-points): 15 s (bands at 320 k-points) and 16 s (bands at 234 k-points) on 4 vCPUs (AMD EPYC).", "r²SCAN single point with band energies (5 atoms, 486 k-points, bands at 573 k-points): 7 s on 16 vCPUs (AMD EPYC).", "BoltzTraP2, band interpolation and Boltzmann transport, 2 runs (5 atoms, 2 bands): 3 s (234 irreducible k-points) and 4 s (573 irreducible k-points) on 4 vCPUs (AMD EPYC).", "Together these used 4.4 vCPU-minutes."]}}